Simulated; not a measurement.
{"title": "Sn dissolved in TaB₂", "series": ["Guests in TaB₂, between the sites", "Guests in TaB₂, on the B site", "Guests in TaB₂, on the Ta site", "Sn in conducting borides, oxides and phosphides, between the sites", "Sn in conducting borides, oxides and phosphides, on a metal's site", "Sn in conducting borides, oxides and phosphides, on a non-metal's site"], "method": "Plane-wave PAW DFT in our DFT code, in a neutral periodic cell of the ideal crystal, of fixed size, at 0 K, with no zero-point energy or spin–orbit coupling. The learned potential PET-OMat-S 1.0 proposed starting structures, and gives none of the values. r²SCAN relaxed them with quicker settings: a 2×2×2 k-mesh, a smearing of 0.2 eV, coarser grids, larger cores for a host's late metals, and plane waves that fade out around 390 eV. r²SCAN's energies are single points at those structures, on a 6×6×5 mesh (interpolated from a coarser one) with that cutoff at 390 eV and a search for lower electronic and magnetic states, and are extrapolated from a smearing of 0.1 eV to none. PBEsol, RPBE and optB86b-vdW gave single points on the coarse mesh, with spin only where r²SCAN has moments and with those structures stretched to each one's own lattice, and take r²SCAN's correction for the mesh. Tantalum has 13 valence electrons.", "definitions": "A solution energy is that of putting one guest atom in the crystal, and is positive where that costs energy. The guest comes from white (β) Sn. A removed host atom joins its own pure element (body-centred cubic Ta; α-rhombohedral B), so energies for different sites aren't for one equilibrium. A relaxation volume is by how much the defect would swell the crystal at a fixed shape (which the bulk modulus also assumes), from the cell's pressure. The strain energy is roughly what that swelling would take off the solution energy, and hasn't been taken off.", "known_errors": "These solution energies haven't been checked against measurements. In tests, a final mesh 1.6 times as dense moved 9 solution energies by 0.03 eV on average (0.9% of their size, and 0.06 eV at most). Cells of twice the size moved 15 solution energies by 0.05 eV on average (1.4% of their size, and 0.19 eV at most). VASP in our DFT code's place moved 9 solution energies by 0.01 eV on average (0.3% of their size, and 0.03 eV at most).", "host": {"name": "TaB₂", "structure": "AlB₂ type", "space_group": "P6/mmm (191)", "r²SCAN lattice constants, Å": [3.09, 3.09, 3.304], "r²SCAN bulk modulus, GPa": 315, "supercell": "192 sites, at least 12.36 Å from their images", "formation energy, eV per atom": {"r²SCAN": -0.68, "PBEsol": -0.71, "RPBE": -0.63, "optB86b-vdW": -0.66}, "r²SCAN mean Bader charges, e": {"Ta": 1.53, "B": -0.76}}, "sites": {"on the Ta site": {"solution energy, eV": {"against pure Ta": {"r²SCAN": 6.99, "PBEsol": 6.76, "RPBE": 6.48, "optB86b-vdW": 6.6}}, "agreement": "r²SCAN, PBEsol, RPBE and optB86b-vdW put it from 6.48 to 6.99 eV, a spread of 7% of r²SCAN's value.", "in r²SCAN": {"guest's nearest atoms' distances, Å": {"B": [2.47, 2.47, 2.47, 2.47, 2.48, 2.48, 2.48, 2.48, 2.48, 2.48, 2.48, 2.48], "Ta": [3.11, 3.11, 3.11, 3.11, 3.11, 3.12]}, "guest's Bader charge, e": 1.24, "guest's Bader volume, Å³": 12.2, "guest's moment, μB": 0.0, "relaxation volume, Å³": 6.8, "those distances in the perfect crystal, Å": {"B": [2.43, 2.43, 2.43, 2.43, 2.43, 2.43, 2.43, 2.43, 2.43, 2.43, 2.43, 2.43], "Ta": [3.09, 3.09, 3.09, 3.09, 3.09, 3.09]}, "guest's distance from the site, Å": 0.0, "largest move of a host atom, Å": 0.09, "strain energy of the fixed cell, eV": 0.03, "atoms around the guest (x y z from it, Å)": "B 0.00 1.79 -1.71; B 0.00 -1.79 1.71; B 0.00 1.79 1.71; B 0.00 -1.79 -1.71; B -1.56 -0.90 -1.71; B -1.56 0.90 1.71; B -1.56 0.90 -1.71; B 1.56 0.90 -1.71; B -1.56 -0.90 1.71; B 1.56 -0.90 1.71; B 1.56 -0.90 -1.71; B 1.56 0.90 1.71; Ta -1.56 2.69 0.00; Ta -3.11 0.00 -0.01; Ta 3.11 0.00 0.01; Ta 1.56 2.69 0.00; Ta -1.56 -2.69 0.00; Ta 1.56 -2.70 -0.01; Ta 0.00 0.00 3.39; Ta 0.00 0.00 -3.39"}}, "on the B site": {"solution energy, eV": {"against pure B": {"r²SCAN": 9.3, "PBEsol": 9.24, "RPBE": 9.05, "optB86b-vdW": 9.06}}, "agreement": "r²SCAN, PBEsol, RPBE and optB86b-vdW put it from 9.05 to 9.30 eV, a spread of 3% of r²SCAN's value.", "in r²SCAN": {"guest's nearest atoms' distances, Å": {"B": [2.09, 2.09, 2.1], "Ta": [2.65, 2.65, 2.66, 2.66, 2.66, 2.66]}, "guest's Bader charge, e": -0.37, "guest's Bader volume, Å³": 15.3, "guest's moment, μB": 0.0, "relaxation volume, Å³": 21.6, "those distances in the perfect crystal, Å": {"B": [1.78, 1.78, 1.78]}, "guest's distance from the site, Å": 0.0, "largest move of a host atom, Å": 0.31, "strain energy of the fixed cell, eV": 0.26, "atoms around the guest (x y z from it, Å)": "B -1.81 1.03 0.00; B 1.81 1.03 0.00; B 0.00 -2.10 0.00; Ta -1.66 -0.97 -1.83; Ta 1.66 -0.97 -1.83; Ta 1.66 -0.97 1.83; Ta -1.66 -0.97 1.83; Ta 0.00 1.92 1.84; Ta 0.00 1.92 -1.84; B -1.57 2.71 0.00; B 1.57 2.71 0.00; B 1.57 -2.72 0.00; B -1.57 -2.72 0.00; B 3.14 -0.01 0.00; B -3.14 -0.01 0.00; B 0.00 0.00 3.32; B 0.00 0.00 -3.32"}}, "added, as an interstitial": {"solution energy, eV": {"r²SCAN": 13.52, "PBEsol": 13.51, "RPBE": 12.96, "optB86b-vdW": 13.12}, "agreement": "r²SCAN, PBEsol, RPBE and optB86b-vdW put it from 12.96 to 13.52 eV, a spread of 4% of r²SCAN's value.", "in r²SCAN": {"form": "The guest is on a site of B, 0.18 Å from its centre. Empty or shared site: B (2.9 Å from the guest). An atom of B (3.0 Å from the guest) lies off the sites, 1.54 Å from an atom of B. An atom of B (3.1 Å from the guest) lies off the sites, 1.54 Å from an atom of B.", "guest's nearest atoms' distances, Å": {"B": [2.11, 2.12, 2.14], "Ta": [2.66, 2.66, 2.67, 2.67, 2.73, 2.73]}, "guest's moment, μB": 0.0, "relaxation volume, Å³": 32.8, "atoms around the guest (x y z from it, Å)": "B -1.91 -0.88 0.00; B 1.79 -1.13 0.01; B -0.13 2.14 0.00; Ta 1.51 1.12 -1.88; Ta 1.51 1.12 1.88; Ta -0.19 -1.74 -2.01; Ta -0.19 -1.74 2.01; Ta -1.77 1.08 -1.77; Ta -1.76 1.08 1.78; B 3.00 0.06 0.00; B -1.63 -2.56 0.00; B 1.44 -2.58 -0.77; B 1.44 -2.58 0.78; B 1.44 2.82 0.00; B -3.27 0.13 0.00; B -1.70 2.83 0.00; B 0.00 -3.34 0.00; B -0.15 0.15 -3.36; B -0.14 0.15 3.36; B 2.94 1.87 0.00", "strain energy of the fixed cell, eV": 0.61}}}, "notes_on_the_results": {"doubts": ["In r²SCAN this ideal crystal would gain by forming vacancies at any chemical potentials, so a real one probably differs from it, and nothing is given for an equilibrium."]}, "run_times": ["r²SCAN relaxation of the perfect supercell, in our DFT code (192 atoms): 106 s on 16 vCPUs (AMD EPYC).", "r²SCAN single points at the full cutoff, on the fine mesh with a search for lower electronic states, and on the coarse mesh, in our DFT code (192 atoms): 793 s on 16 vCPUs (AMD EPYC).", "single points in PBEsol, RPBE, optB86b-vdW, in our DFT code (192 atoms): 202 s on 8 vCPUs (AMD EPYC).", "relaxations of a reference crystal or molecule in each functional, in our DFT code, 8 runs (1 to 36 atoms): 5 to 49 s each on 8 vCPUs (AMD EPYC).", "a search for single sites' forms with the learned potential PET-OMat-S 1.0, which only proposes structures, 2 runs (192 atoms): 124 to 178 s each on 4 vCPUs (AMD EPYC).", "r²SCAN relaxations of one site, in our DFT code, 2 runs (192 atoms): 118 to 140 s each on 8 vCPUs (AMD EPYC 9755, Intel Xeon 6975P-C).", "r²SCAN single points at the full cutoff, on the fine mesh with a search for lower electronic states, and on the coarse mesh, in our DFT code, 8 runs (192 to 193 atoms): 31 to 47 s each on one H100.", "single points in PBEsol, RPBE, optB86b-vdW, in our DFT code, 3 runs (192 to 193 atoms): 14 to 33 s each on one H100.", "a search for forms and paths with the learned potential PET-OMat-S 1.0, which only proposes structures (193 atoms): 5,761 s on 8 vCPUs (AMD EPYC).", "a stretch of the search for the lowest path, which is many r²SCAN relaxations and elastic bands, in our DFT code (193 atoms): 1,264 s on one H100."]}